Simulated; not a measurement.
{"material": "Cm B₄C(010) on C2/m As₂Te₃(100)", "family": "junctions of semiconductors and insulators", "design": {"substrate": "As2Te3", "film": "B4C", "fit": 1}, "method": "One abrupt interface between two stoichiometric slabs in vacuum, at 0 K, with the film strained to the substrate. Indices are on the axes of each space group's standard setting. Each crystal was relaxed beforehand in r²SCAN+rVV10 in VASP. The learned potential PET-MAD ranked its faces and endings, and with D3 chose the arrangement, and but for magnetic metals and some other magnets set the film's thinning and inner displacements and each slab's far face, which DFT holds as they are. r²SCAN+rVV10 in our DFT code (PAW, 480 eV, dipole correction) relaxed up to 6 Å on each side of the interface, and the same atoms of each slab alone, for up to three pairs of endings. The values are those of the pair with the highest work of separation less the cost of its two cuts, which is the potential's less what the bare slabs gain in DFT. That pair's bare film is then compared, by its shape, with a table, made once beforehand, of the substrates that this library's calculations relaxed for the same cut of its face. Here the most like of them lies clearly above the lowest in a cell that tiles this one, of those with no more paired anions. So the film is also started from that lowest slab, strained to fit, and relaxed and run in the same way as the search's. It ends 0.15 J/m² lower, so the work of separation, the film's bare levels and the dipole are that film's. The field that carries the film's band edges to the interface in the joined cell is still fitted with the search's own film. Band edges are those of the unstrained bulk crystals in HSE06, plus any spin–orbit shift, lined up by the atoms' potentials in each slab's middle, and followed to the interface along any field there. The spin–orbit shifts of As₂Te₃ are HSE06's own, on that build. They're how far the whole zone's edges move, against the mean potential, when the coupling is turned on.", "check_against_measurements": {"summary": "The valence offsets were compared with published measurements on 103 pairs, whatever face was measured, and the conduction offsets on 40, many of them derived from measured gaps. They were 0.91 and 0.93 eV off (root mean square). Half of the valence offsets were within 0.38 eV, but 19 missed by over 1 eV, and the worst by 3.9 eV. Sorted afterwards, those with a face that is said to be made neutral by a partly filled plane, or with a warning of a field, did no better than predicting no change, and those with a gap of over 6 eV were about 1.2 eV off. The work and the dipole are unchecked. About a fifth of the library was added after this comparison: most of its magnets, ordered alloys and semimetals, every crystal of over 24 atoms, and those with Pr, Nd or a noble gas.", "properties": {"valence offset": {"bar": "missed, with a mean error in a change of 0.92 eV, against a bar of 0.35 and 1.76 for predicting no change", "least_change_taken_as_resolved": "0.95 eV"}, "conduction offset": {"bar": "missed, with a mean error in a change of 0.70 eV, against a bar of 0.35 and 1.42 for predicting no change", "least_change_taken_as_resolved": "0.95 eV"}}}, "known_limit": "Our DFT code often warns that a k-mesh, which is shifted off Γ, lacks the crystal's symmetry. For 107 bulk crystals with that warning, the HSE06 gaps were within 0.1 eV of VASP's. Its effect on the slabs is untested.", "warnings": ["B₄C is a small ordered cell, which stands for a crystal whose mixed atoms are usually disordered. Its gap and band edges may differ from a random one's by a few tenths of an eV.", "Real boron carbide's gap is much narrower than any ordered cell's.", "Nothing tests how far the two crystals would react in time, or whether this interface could be grown. Other faces, endings or oxygen contents can give very different values."], "caution": "Some of these results are doubtful; see the notes after them.", "substrate": {"formula": "As2Te3", "space_group": "C2/m", "lattice_lengths_A": [14.653, 4.022, 10.022], "face": "(100)", "cells_in_the_ending": 1, "outer_planes_before_relaxing": "Te, AsTe at 1.3 Å, AsTe at 2.6 Å", "on_the_relaxed_bare_face": "each element's outermost atom lies at a depth of 0.0 Å for Te and 1.2 Å for As", "hse06_gap_eV": 0.58, "r2scan_rvv10_gap_without_spin_orbit_coupling_eV": 0.57, "spin_orbit_coupling_included": true, "bare_ionisation_energy_eV": 4.81, "bare_electron_affinity_eV": 4.23}, "film": {"formula": "B4C", "space_group": "Cm", "lattice_lengths_A": [8.747, 5.592, 5.041], "face": "(010)", "cells_in_the_ending": 1, "outer_planes_before_relaxing": "B₂, B₂ at 0.5 Å, B₄C₃ at 1.4 Å, B₂ at 2.3 Å", "on_the_relaxed_bare_face": "each element's outermost atom lies at a depth of 0.0 Å for B and 1.2 Å for C", "note": "The lattice lengths are the unstrained crystal's, and the bare levels the strained film's.", "hse06_gap_eV": 3.78, "r2scan_rvv10_gap_without_spin_orbit_coupling_eV": 3.19, "spin_orbit_coupling_included": false, "bare_ionisation_energy_eV": 6.52, "bare_electron_affinity_eV": 2.74}, "fit": "3 cells of B₄C(010) on 3 of As₂Te₃(100), with [102] along [001], in 120.9 Å² and 390 atoms; the film is strained by +4.7% and −0.4% in the plane and −0.6% along its normal", "values": {"valence_offset_eV": -1.24, "conduction_offset_eV": 1.96, "work_of_separation_J_per_m2": 1.04, "shortest_distance_across_A": 2.04, "interface_dipole_eV": 0.47, "alignment": "straddling (type I), with the lower conduction edge in As₂Te₃ and the higher valence edge in As₂Te₃"}, "standard_errors": {}, "definitions": {"valence_offset_eV": "The film's valence edge less the substrate's.", "conduction_offset_eV": "The film's conduction edge less the substrate's.", "work_of_separation_J_per_m2": "The energy to part the interface into two relaxed slabs, with the film still strained.", "shortest_distance_across_A": "The shortest distance between an atom of the substrate and one of the film.", "interface_dipole_eV": "How far joining raises the film's levels against the substrate's, from where a common vacuum level puts them."}, "search": ["the learned potential PET-MAD, with D3's dispersion, relaxed 32 placings of 2 pairs of endings, and has a work of separation of 1.39 J/m² for this one, against its own bare slabs", "As₂Te₃ ends, before relaxing and in one cell of its face, in Te, AsTe at 1.3 Å, AsTe at 2.6 Å", "B₄C ends, before relaxing and in one cell of its face, in B₂, B₂ at 0.5 Å, B₄C₃ at 1.4 Å, B₂ at 2.3 Å"], "other_endings": ["with B₄C ending in B, B₂ at 0.5 Å, B at 1.0 Å, B₄C₃ at 1.9 Å (the cut goes through a plane of B₂, and leaves it partly filled, with B), the search's own cells rank 0.68 J/m² behind in the same DFT, and that pair was taken no further"], "bonding": "shortest distance across 2.04 Å (B–As, the film's atom first); contacts within 1.17 times their covalent radii and 0.7 Å of both atoms' shortest: B–As 2.5 per nm² at 2.04–2.11 Å, B–Te 7.4 per nm² at 2.21–2.49 Å, C–Te 0.8 per nm² at 2.24 Å", "structure": {"cell_A": [[0.0, 10.022, 0.0], [-12.065, 0.0, 0.0], [0.0, 0.0, 60.48]], "symbols": "Te As Te As Te Te As Te As Te Te As Te As Te Te As Te As Te Te As Te As Te Te As Te As Te Te As Te As Te Te As Te As Te Te As Te As Te Te As Te As Te Te As Te As Te Te As Te As Te Te As Te As Te Te As Te As Te Te As Te As Te Te As Te As Te Te As Te As Te Te As Te As Te Te As Te As Te Te As Te As Te Te As Te As Te Te As Te As Te Te As Te As Te Te As Te As Te B B B B B B B B C C C B B B B B B B B B B B B C C C B B B B B B B B B B B B C C C B B B B B B B B B B B B C C C B B B B B B B B B B B B C C C B B B B B B B B B B B B C C C B B B B B B B B B B B B C C C B B B B B B B B B B B B C C C B B B B B B B B B B B B C C C B B B B B B B B B B B B C C C B B B B B B B B B B B B C C C B B B B B B B B B B B B C C C B B B B B B B B B B B B C C C B B B B B B B B B B B B C C C B B B B B B B B B B B B C C C B B B B B B B B B B B B C C C B B B B B B B B B B B B C C C B B B B B B B B B B B B C C C B B B B", "substrate_atoms": 120, "positions_from_the_learned_potential_A": [[-6.03, 5.13, 7.12], [-8.04, 6.5, 8.32], [-4.03, 1.83, 8.54], [-6.04, 3.48, 9.66], [-6.04, 8.78, 9.97], [-4.02, 5.36, 10.69], [-8.05, 0.61, 11.0], [-6.04, 2.27, 12.12], [-6.03, 7.55, 12.29], [-8.04, 8.96, 13.5], [-4.02, 4.61, 14.49], [-6.03, 6.02, 15.7], [-6.03, 1.3, 15.87], [-4.02, 2.95, 16.98], [-4.02, 8.18, 17.25], [-6.03, 4.8, 18.04], [-6.03, 0.01, 18.31], [-4.02, 1.66, 19.42], [-4.02, 6.96, 19.59], [-6.03, 8.37, 20.8], [-6.03, 4.02, 21.79], [-8.04, 5.43, 23.0], [-4.02, 0.71, 23.18], [-6.03, 2.36, 24.29], [-6.03, 7.59, 24.55], [-4.02, 4.21, 25.34], [-8.04, 9.44, 25.61], [-6.03, 1.07, 26.72], [-6.03, 6.37, 26.9], [-8.04, 7.78, 28.1], [-4.02, 3.43, 29.1], [-6.04, 4.79, 30.17], [-6.14, 0.05, 30.6], [-4.04, 1.43, 31.8], [-4.02, 6.87, 31.9], [-5.89, 3.58, 32.58], [-6.35, 8.85, 32.96], [-4.57, 1.31, 35.33], [-3.33, 4.72, 35.05], [-5.4, 6.39, 35.28], [-2.01, 5.13, 7.12], [-4.02, 6.5, 8.32], [-0.01, 1.83, 8.54], [-2.02, 3.48, 9.66], [-2.02, 8.78, 9.97], [-0.0, 5.36, 10.69], [-4.03, 0.61, 11.0], [-2.02, 2.27, 12.12], [-2.01, 7.55, 12.29], [-4.02, 8.96, 13.5], [-0.0, 4.61, 14.49], [-2.01, 6.02, 15.7], [-2.01, 1.3, 15.87], [-0.0, 2.95, 16.98], [-0.0, 8.18, 17.25], [-2.01, 4.8, 18.04], [-2.01, 0.01, 18.31], [-0.0, 1.66, 19.42], [-0.0, 6.96, 19.59], [-2.01, 8.37, 20.8], [-2.01, 4.02, 21.79], [-4.02, 5.43, 23.0], [-0.0, 0.71, 23.18], [-2.01, 2.36, 24.29], [-2.01, 7.59, 24.55], [-0.0, 4.21, 25.34], [-4.02, 9.44, 25.61], [-2.01, 1.07, 26.72], [-2.01, 6.37, 26.9], [-4.02, 7.78, 28.1], [-0.0, 3.43, 29.1], [-2.41, 5.11, 30.53], [-2.15, 0.09, 30.38], [-0.29, 1.88, 31.23], [-0.21, 7.14, 32.68], [-2.0, 3.46, 32.54], [-2.28, 8.69, 32.71], [-11.9, 1.04, 34.59], [-0.93, 4.76, 35.98], [-2.53, 8.55, 36.48], [-10.06, 5.13, 7.12], [-0.0, 6.5, 8.32], [-8.05, 1.83, 8.54], [-10.06, 3.48, 9.66], [-10.06, 8.78, 9.97], [-8.05, 5.36, 10.69], [-0.01, 0.61, 11.0], [-10.06, 2.27, 12.12], [-10.05, 7.55, 12.29], [-12.06, 8.96, 13.5], [-8.04, 4.61, 14.49], [-10.05, 6.02, 15.7], [-10.05, 1.3, 15.87], [-8.04, 2.95, 16.98], [-8.04, 8.18, 17.25], [-10.05, 4.8, 18.04], [-10.05, 0.01, 18.31], [-8.04, 1.66, 19.42], [-8.04, 6.96, 19.59], [-10.05, 8.37, 20.8], [-10.05, 4.02, 21.79], [-12.06, 5.43, 23.0], [-8.04, 0.71, 23.18], [-10.05, 2.36, 24.29], [-10.05, 7.59, 24.55], [-8.04, 4.21, 25.34], [-12.06, 9.44, 25.61], [-10.05, 1.07, 26.72], [-10.05, 6.37, 26.9], [-12.06, 7.78, 28.1], [-8.04, 3.43, 29.1], [-10.06, 4.83, 30.18], [-10.02, 9.94, 30.78], [-8.14, 1.73, 31.7], [-8.13, 7.06, 31.96], [-10.13, 3.72, 32.65], [-10.47, 9.15, 33.29], [-7.94, 0.6, 34.21], [-7.95, 5.0, 33.61], [-9.69, 6.93, 35.6], [-2.98, 7.15, 53.34], [-3.54, 8.68, 53.36], [-4.51, 7.48, 52.83], [-2.01, 8.35, 52.82], [-3.57, 6.18, 52.05], [-4.7, 9.08, 52.07], [-2.97, 9.68, 52.07], [-5.27, 4.6, 52.3], [-1.93, 6.84, 52.05], [-6.63, 4.49, 51.95], [-3.89, 4.69, 51.95], [-1.88, 8.47, 51.11], [-4.64, 7.4, 51.11], [-6.98, 5.42, 50.74], [-3.57, 3.77, 50.73], [-3.58, 8.8, 50.63], [-2.94, 7.07, 50.61], [-4.62, 2.4, 50.17], [-5.93, 6.77, 50.17], [-3.54, 1.24, 49.28], [-4.69, 4.03, 49.29], [-2.98, 4.6, 49.28], [-1.22, 6.25, 49.24], [-5.96, 5.22, 49.28], [-2.65, 6.22, 49.27], [-3.81, 9.66, 49.29], [-5.92, 6.79, 48.38], [-4.63, 2.39, 48.38], [-2.94, 7.09, 47.94], [-3.58, 8.79, 47.92], [-3.59, 3.78, 47.86], [-6.96, 5.42, 47.85], [-4.63, 7.4, 47.41], [-1.9, 8.46, 47.4], [-3.54, 6.24, 46.5], [-4.7, 9.04, 46.5], [-2.99, 9.63, 46.5], [-5.26, 4.62, 46.5], [-1.94, 6.9, 46.5], [-6.68, 4.55, 46.5], [-3.82, 4.64, 46.5], [-1.9, 8.46, 45.6], [-4.63, 7.4, 45.6], [-6.96, 5.42, 45.16], [-3.58, 3.78, 45.14], [-3.59, 8.79, 45.08], [-2.94, 7.09, 45.07], [-4.63, 2.39, 44.63], [-5.92, 6.79, 44.63], [-3.54, 1.23, 43.73], [-4.7, 4.03, 43.72], [-2.99, 4.62, 43.72], [-1.23, 6.29, 43.73], [-5.96, 5.23, 43.72], [-2.66, 6.23, 43.73], [-3.82, 9.65, 43.72], [-5.92, 6.79, 42.83], [-4.63, 2.39, 42.82], [-2.94, 7.09, 42.38], [-3.58, 8.79, 42.37], [-3.59, 3.78, 42.3], [-6.96, 5.42, 42.29], [-4.63, 7.4, 41.85], [-1.9, 8.46, 41.85], [-3.55, 6.25, 40.95], [-4.68, 9.05, 40.92], [-2.98, 9.62, 40.94], [-5.25, 4.59, 40.98], [-1.93, 6.88, 40.95], [-6.68, 4.56, 40.94], [-3.82, 4.64, 40.95], [-1.89, 8.45, 40.06], [-4.6, 7.4, 40.04], [-6.99, 5.42, 39.6], [-3.62, 3.75, 39.61], [-3.56, 8.77, 39.49], [-2.91, 7.06, 39.52], [-4.66, 2.34, 39.1], [-5.9, 6.81, 39.1], [-3.5, 1.22, 38.19], [-4.75, 4.04, 38.17], [-3.03, 4.61, 38.24], [-1.21, 6.05, 37.57], [-6.02, 5.22, 38.19], [-2.52, 6.1, 38.35], [-3.73, 9.62, 38.1], [-6.0, 6.77, 37.36], [-4.59, 2.44, 37.33], [-3.61, 3.79, 36.83], [-7.01, 5.53, 36.82], [-7.0, 0.47, 53.34], [-7.56, 1.99, 53.36], [-8.54, 0.8, 52.83], [-6.03, 1.67, 52.82], [-7.6, 9.52, 52.05], [-8.72, 2.4, 52.07], [-7.0, 3.0, 52.07], [-9.29, 7.94, 52.3], [-5.95, 0.16, 52.05], [-10.65, 7.83, 51.95], [-7.92, 8.03, 51.95], [-5.9, 1.79, 51.11], [-8.66, 0.72, 51.11], [-11.0, 8.76, 50.74], [-7.6, 7.11, 50.73], [-7.6, 2.11, 50.63], [-6.96, 0.39, 50.61], [-8.64, 5.74, 50.17], [-9.95, 0.09, 50.17], [-7.56, 4.59, 49.28], [-8.71, 7.38, 49.29], [-7.0, 7.94, 49.28], [-5.24, 9.59, 49.24], [-9.98, 8.56, 49.28], [-6.67, 9.56, 49.27], [-7.83, 2.98, 49.29], [-9.94, 0.11, 48.38], [-8.65, 5.73, 48.38], [-6.96, 0.41, 47.94], [-7.61, 2.11, 47.92], [-7.61, 7.12, 47.86], [-10.98, 8.76, 47.85], [-8.65, 0.72, 47.41], [-5.92, 1.78, 47.4], [-7.56, 9.58, 46.5], [-8.72, 2.36, 46.5], [-7.01, 2.95, 46.5], [-9.28, 7.96, 46.5], [-5.96, 0.22, 46.5], [-10.7, 7.9, 46.5], [-7.84, 7.98, 46.5], [-5.92, 1.78, 45.6], [-8.65, 0.72, 45.6], [-10.98, 8.76, 45.16], [-7.61, 7.12, 45.14], [-7.61, 2.11, 45.08], [-6.96, 0.41, 45.07], [-8.65, 5.73, 44.63], [-9.94, 0.11, 44.63], [-7.56, 4.57, 43.73], [-8.72, 7.37, 43.72], [-7.01, 7.96, 43.72], [-5.26, 9.63, 43.73], [-9.99, 8.57, 43.72], [-6.68, 9.57, 43.73], [-7.84, 2.97, 43.72], [-9.94, 0.11, 42.83], [-8.65, 5.73, 42.82], [-6.96, 0.41, 42.38], [-7.61, 2.11, 42.37], [-7.61, 7.12, 42.3], [-10.98, 8.76, 42.29], [-8.65, 0.72, 41.85], [-5.92, 1.78, 41.85], [-7.56, 9.6, 40.94], [-8.71, 2.36, 40.93], [-7.0, 2.94, 40.94], [-9.25, 7.92, 41.02], [-5.96, 0.21, 40.95], [-10.68, 7.89, 40.98], [-7.82, 8.0, 40.97], [-5.92, 1.76, 40.07], [-8.63, 0.73, 40.05], [-10.99, 8.76, 39.68], [-7.58, 7.14, 39.64], [-7.59, 2.11, 39.48], [-6.95, 0.41, 39.49], [-8.69, 5.75, 39.13], [-9.91, 0.1, 39.11], [-7.63, 4.54, 38.13], [-8.7, 7.41, 38.33], [-7.0, 8.04, 38.18], [-5.2, 9.63, 37.84], [-9.98, 8.52, 38.31], [-6.54, 9.52, 38.28], [-7.93, 3.04, 38.26], [-10.02, 9.95, 37.41], [-8.68, 5.87, 37.38], [-7.73, 7.14, 36.9], [-10.88, 8.58, 36.87], [-11.02, 3.81, 53.34], [-11.59, 5.34, 53.36], [-0.49, 4.14, 52.83], [-10.05, 5.01, 52.82], [-11.62, 2.84, 52.05], [-0.68, 5.74, 52.07], [-11.02, 6.34, 52.07], [-1.24, 1.26, 52.3], [-9.97, 3.5, 52.05], [-2.61, 1.15, 51.95], [-11.94, 1.35, 51.95], [-9.92, 5.13, 51.11], [-0.62, 4.06, 51.11], [-2.96, 2.08, 50.74], [-11.62, 0.43, 50.73], [-11.62, 5.45, 50.63], [-10.98, 3.73, 50.61], [-0.6, 9.08, 50.17], [-1.91, 3.43, 50.17], [-11.58, 7.93, 49.28], [-0.67, 0.69, 49.29], [-11.02, 1.26, 49.28], [-9.26, 2.91, 49.24], [-1.94, 1.88, 49.28], [-10.69, 2.88, 49.27], [-11.85, 6.32, 49.29], [-1.9, 3.45, 48.38], [-0.61, 9.07, 48.38], [-10.98, 3.75, 47.94], [-11.63, 5.45, 47.92], [-11.63, 0.44, 47.86], [-2.94, 2.08, 47.85], [-0.6, 4.06, 47.41], [-9.94, 5.12, 47.4], [-11.58, 2.9, 46.5], [-0.67, 5.7, 46.5], [-11.03, 6.29, 46.5], [-1.23, 1.28, 46.5], [-9.99, 3.56, 46.5], [-2.66, 1.21, 46.5], [-11.86, 1.3, 46.5], [-9.94, 5.12, 45.6], [-0.61, 4.06, 45.6], [-2.94, 2.08, 45.16], [-11.63, 0.44, 45.14], [-11.63, 5.45, 45.08], [-10.98, 3.75, 45.07], [-0.6, 9.07, 44.63], [-1.9, 3.45, 44.63], [-11.58, 7.91, 43.73], [-0.67, 0.69, 43.72], [-11.03, 1.28, 43.72], [-9.28, 2.95, 43.73], [-1.94, 1.89, 43.72], [-10.7, 2.88, 43.73], [-11.86, 6.31, 43.72], [-1.9, 3.45, 42.83], [-0.61, 9.07, 42.82], [-10.98, 3.75, 42.38], [-11.63, 5.45, 42.37], [-11.63, 0.44, 42.3], [-2.94, 2.08, 42.29], [-0.6, 4.06, 41.85], [-9.94, 5.12, 41.85], [-11.59, 2.92, 40.94], [-0.67, 5.7, 40.95], [-11.02, 6.27, 40.96], [-1.21, 1.25, 40.98], [-9.98, 3.55, 40.93], [-2.64, 1.21, 40.95], [-11.85, 1.31, 40.94], [-9.96, 5.1, 40.06], [-0.61, 4.05, 40.04], [-2.94, 2.06, 39.61], [-11.61, 0.44, 39.6], [-11.64, 5.44, 39.51], [-11.01, 3.72, 39.46], [-0.59, 9.09, 39.12], [-1.9, 3.45, 39.09], [-11.65, 7.88, 38.29], [-0.62, 0.68, 38.13], [-11.0, 1.25, 38.12], [-9.29, 2.9, 37.91], [-1.9, 1.84, 38.11], [-10.66, 2.78, 38.25], [-12.04, 6.41, 38.37], [-1.94, 3.46, 37.29], [-0.56, 9.06, 37.36], [-11.55, 0.26, 36.68], [-2.99, 2.15, 36.79]], "relaxed_positions_A": [[-6.03, 5.13, 7.12], [-8.04, 6.5, 8.32], [-4.03, 1.83, 8.54], [-6.04, 3.48, 9.66], [-6.04, 8.78, 9.97], [-4.02, 5.36, 10.69], [-8.05, 0.61, 11.0], [-6.04, 2.27, 12.12], [-6.03, 7.55, 12.29], [-8.04, 8.96, 13.5], [-4.02, 4.61, 14.49], [-6.03, 6.02, 15.7], [-6.03, 1.3, 15.87], [-4.02, 2.95, 16.98], [-4.02, 8.18, 17.25], [-6.03, 4.8, 18.04], [-6.03, 0.01, 18.31], [-4.02, 1.66, 19.42], [-4.02, 6.96, 19.59], [-6.03, 8.37, 20.8], [-6.03, 4.02, 21.79], [-8.04, 5.43, 23.0], [-4.02, 0.71, 23.18], [-6.03, 2.36, 24.29], [-6.03, 7.59, 24.55], [-4.02, 4.21, 25.34], [-8.04, 9.44, 25.61], [-6.03, 1.07, 26.72], [-6.03, 6.37, 26.9], [-8.04, 7.78, 28.1], [-4.02, 3.43, 29.1], [-6.03, 4.78, 30.19], [-6.12, 0.08, 30.61], [-4.03, 1.4, 31.79], [-3.98, 6.83, 31.92], [-5.9, 3.55, 32.57], [-6.38, 8.87, 32.93], [-4.52, 1.35, 35.31], [-3.29, 4.68, 35.04], [-5.37, 6.38, 35.3], [-2.01, 5.13, 7.12], [-4.02, 6.5, 8.32], [-0.01, 1.83, 8.54], [-2.02, 3.48, 9.66], [-2.02, 8.78, 9.97], [-0.0, 5.36, 10.69], [-4.03, 0.61, 11.0], [-2.02, 2.27, 12.12], [-2.01, 7.55, 12.29], [-4.02, 8.96, 13.5], [0.0, 4.61, 14.49], [-2.01, 6.02, 15.7], [-2.01, 1.3, 15.87], [0.0, 2.95, 16.98], [0.0, 8.18, 17.25], [-2.01, 4.8, 18.04], [-2.01, 0.01, 18.31], [0.0, 1.66, 19.42], [0.0, 6.96, 19.59], [-2.01, 8.37, 20.8], [-2.01, 4.02, 21.79], [-4.02, 5.43, 23.0], [0.0, 0.71, 23.18], [-2.01, 2.36, 24.29], [-2.01, 7.59, 24.55], [0.0, 4.21, 25.34], [-4.02, 9.44, 25.61], [-2.01, 1.07, 26.72], [-2.01, 6.37, 26.9], [-4.02, 7.78, 28.1], [0.0, 3.43, 29.1], [-2.39, 5.06, 30.49], [-2.13, 0.06, 30.31], [-0.28, 1.89, 31.23], [-0.18, 7.08, 32.71], [-2.0, 3.44, 32.54], [-2.25, 8.66, 32.64], [-11.99, 0.97, 34.56], [-0.88, 4.67, 35.96], [-2.6, 8.6, 36.47], [-10.06, 5.13, 7.12], [-0.0, 6.5, 8.32], [-8.05, 1.83, 8.54], [-10.06, 3.48, 9.66], [-10.06, 8.78, 9.97], [-8.05, 5.36, 10.69], [-0.01, 0.61, 11.0], [-10.06, 2.27, 12.12], [-10.05, 7.55, 12.29], [-12.06, 8.96, 13.5], [-8.04, 4.61, 14.49], [-10.05, 6.02, 15.7], [-10.05, 1.3, 15.87], [-8.04, 2.95, 16.98], [-8.04, 8.18, 17.25], [-10.05, 4.8, 18.04], [-10.05, 0.01, 18.31], [-8.04, 1.66, 19.42], [-8.04, 6.96, 19.59], [-10.05, 8.37, 20.8], [-10.05, 4.02, 21.79], [-12.06, 5.43, 23.0], [-8.04, 0.71, 23.18], [-10.05, 2.36, 24.29], [-10.05, 7.59, 24.55], [-8.04, 4.21, 25.34], [-12.06, 9.44, 25.61], [-10.05, 1.07, 26.72], [-10.05, 6.37, 26.9], [-12.06, 7.78, 28.1], [-8.04, 3.43, 29.1], [-10.05, 4.83, 30.2], [-10.05, 9.93, 30.83], [-8.13, 1.76, 31.74], [-8.14, 7.01, 31.91], [-10.18, 3.7, 32.65], [-10.48, 9.11, 33.3], [-7.92, 0.62, 34.21], [-8.04, 5.03, 33.61], [-9.68, 6.9, 35.56], [-2.97, 7.14, 53.36], [-3.54, 8.67, 53.38], [-4.51, 7.47, 52.85], [-2.01, 8.34, 52.84], [-3.57, 6.17, 52.07], [-4.7, 9.07, 52.09], [-2.97, 9.67, 52.09], [-5.26, 4.59, 52.32], [-1.93, 6.83, 52.07], [-6.62, 4.48, 51.97], [-3.89, 4.68, 51.97], [-1.87, 8.46, 51.13], [-4.64, 7.39, 51.13], [-6.98, 5.41, 50.76], [-3.57, 3.76, 50.75], [-3.58, 8.79, 50.65], [-2.94, 7.07, 50.63], [-4.62, 2.39, 50.2], [-5.92, 6.76, 50.19], [-3.54, 1.24, 49.31], [-4.69, 4.03, 49.31], [-2.98, 4.59, 49.3], [-1.21, 6.24, 49.26], [-5.96, 5.21, 49.3], [-2.64, 6.21, 49.3], [-3.81, 9.65, 49.31], [-5.92, 6.78, 48.4], [-4.62, 2.38, 48.4], [-2.94, 7.08, 47.96], [-3.58, 8.78, 47.94], [-3.58, 3.77, 47.88], [-6.96, 5.41, 47.87], [-4.62, 7.39, 47.43], [-1.9, 8.45, 47.43], [-3.53, 6.23, 46.53], [-4.69, 9.03, 46.52], [-2.99, 9.62, 46.52], [-5.25, 4.61, 46.53], [-1.94, 6.89, 46.52], [-6.68, 4.55, 46.52], [-3.81, 4.63, 46.52], [-1.9, 8.45, 45.62], [-4.62, 7.39, 45.62], [-6.96, 5.41, 45.18], [-3.58, 3.77, 45.17], [-3.58, 8.78, 45.1], [-2.94, 7.08, 45.09], [-4.62, 2.38, 44.65], [-5.92, 6.78, 44.65], [-3.53, 1.22, 43.75], [-4.69, 4.02, 43.75], [-2.99, 4.61, 43.74], [-1.23, 6.28, 43.75], [-5.96, 5.22, 43.75], [-2.66, 6.22, 43.75], [-3.81, 9.64, 43.75], [-5.92, 6.78, 42.85], [-4.62, 2.38, 42.84], [-2.94, 7.08, 42.4], [-3.58, 8.78, 42.39], [-3.58, 3.77, 42.32], [-6.96, 5.41, 42.31], [-4.62, 7.39, 41.87], [-1.9, 8.45, 41.87], [-3.54, 6.24, 40.96], [-4.68, 9.03, 40.94], [-2.97, 9.6, 40.96], [-5.24, 4.57, 40.98], [-1.92, 6.88, 40.97], [-6.67, 4.55, 40.96], [-3.81, 4.63, 40.97], [-1.88, 8.45, 40.08], [-4.6, 7.39, 40.05], [-6.99, 5.4, 39.61], [-3.61, 3.75, 39.62], [-3.55, 8.76, 39.5], [-2.88, 7.06, 39.51], [-4.67, 2.34, 39.1], [-5.89, 6.8, 39.1], [-3.53, 1.21, 38.22], [-4.74, 4.04, 38.18], [-2.99, 4.61, 38.25], [-1.17, 6.0, 37.54], [-6.02, 5.23, 38.21], [-2.5, 6.12, 38.29], [-3.74, 9.6, 38.11], [-6.04, 6.8, 37.36], [-4.59, 2.43, 37.33], [-3.58, 3.79, 36.85], [-7.0, 5.52, 36.86], [-7.0, 0.46, 53.36], [-7.56, 1.99, 53.38], [-8.53, 0.79, 52.85], [-6.03, 1.66, 52.84], [-7.59, 9.51, 52.07], [-8.72, 2.39, 52.09], [-6.99, 2.99, 52.09], [-9.28, 7.93, 52.32], [-5.95, 0.15, 52.07], [-10.65, 7.82, 51.97], [-7.91, 8.02, 51.97], [-5.9, 1.78, 51.13], [-8.66, 0.71, 51.13], [-11.0, 8.75, 50.76], [-7.59, 7.1, 50.75], [-7.6, 2.1, 50.65], [-6.96, 0.38, 50.63], [-8.64, 5.73, 50.2], [-9.95, 0.08, 50.19], [-7.56, 4.58, 49.31], [-8.71, 7.37, 49.31], [-7.0, 7.93, 49.3], [-5.24, 9.58, 49.26], [-9.98, 8.55, 49.3], [-6.67, 9.55, 49.3], [-7.83, 2.97, 49.31], [-9.94, 0.1, 48.4], [-8.65, 5.72, 48.4], [-6.96, 0.4, 47.96], [-7.6, 2.1, 47.94], [-7.61, 7.11, 47.88], [-10.98, 8.75, 47.87], [-8.64, 0.71, 47.43], [-5.92, 1.77, 47.43], [-7.55, 9.57, 46.53], [-8.72, 2.35, 46.52], [-7.01, 2.94, 46.52], [-9.27, 7.95, 46.53], [-5.96, 0.21, 46.52], [-10.7, 7.89, 46.52], [-7.84, 7.97, 46.52], [-5.92, 1.77, 45.62], [-8.65, 0.71, 45.62], [-10.98, 8.75, 45.18], [-7.6, 7.11, 45.17], [-7.61, 2.1, 45.1], [-6.96, 0.4, 45.09], [-8.64, 5.72, 44.65], [-9.94, 0.1, 44.65], [-7.55, 4.56, 43.75], [-8.72, 7.36, 43.75], [-7.01, 7.95, 43.74], [-5.25, 9.62, 43.75], [-9.98, 8.56, 43.75], [-6.68, 9.56, 43.75], [-7.84, 2.96, 43.75], [-9.94, 0.1, 42.85], [-8.65, 5.72, 42.84], [-6.96, 0.4, 42.4], [-7.6, 2.1, 42.39], [-7.61, 7.11, 42.32], [-10.98, 8.75, 42.31], [-8.64, 0.71, 41.87], [-5.92, 1.77, 41.87], [-7.56, 9.6, 40.96], [-8.7, 2.35, 40.95], [-6.99, 2.92, 40.95], [-9.24, 7.92, 41.01], [-5.95, 0.21, 40.97], [-10.68, 7.87, 40.99], [-7.81, 7.99, 40.99], [-5.93, 1.74, 40.07], [-8.64, 0.72, 40.06], [-10.99, 8.75, 39.68], [-7.58, 7.14, 39.65], [-7.6, 2.1, 39.49], [-6.97, 0.41, 39.49], [-8.69, 5.73, 39.13], [-9.92, 0.1, 39.11], [-7.67, 4.51, 38.15], [-8.71, 7.41, 38.33], [-6.99, 8.05, 38.21], [-5.23, 9.63, 37.86], [-10.0, 8.52, 38.31], [-6.57, 9.54, 38.28], [-7.91, 3.0, 38.23], [-10.01, 9.96, 37.39], [-8.68, 5.84, 37.39], [-7.74, 7.13, 36.91], [-10.91, 8.62, 36.88], [-11.02, 3.8, 53.36], [-11.58, 5.33, 53.38], [-0.49, 4.13, 52.85], [-10.05, 5.0, 52.84], [-11.61, 2.83, 52.07], [-0.68, 5.73, 52.09], [-11.01, 6.33, 52.09], [-1.24, 1.25, 52.32], [-9.97, 3.49, 52.07], [-2.6, 1.14, 51.97], [-11.94, 1.34, 51.97], [-9.92, 5.12, 51.13], [-0.62, 4.05, 51.13], [-2.95, 2.07, 50.76], [-11.62, 0.42, 50.75], [-11.62, 5.45, 50.65], [-10.98, 3.72, 50.63], [-0.59, 9.07, 50.2], [-1.9, 3.42, 50.19], [-11.58, 7.92, 49.31], [-0.67, 0.68, 49.31], [-11.02, 1.25, 49.3], [-9.26, 2.9, 49.26], [-1.93, 1.87, 49.3], [-10.69, 2.87, 49.3], [-11.85, 6.31, 49.31], [-1.9, 3.44, 48.4], [-0.6, 9.06, 48.4], [-10.98, 3.74, 47.96], [-11.63, 5.44, 47.94], [-11.63, 0.43, 47.88], [-2.94, 2.07, 47.87], [-0.6, 4.05, 47.43], [-9.94, 5.11, 47.43], [-11.58, 2.89, 46.53], [-0.67, 5.69, 46.52], [-11.03, 6.28, 46.52], [-1.23, 1.27, 46.53], [-9.98, 3.55, 46.52], [-2.66, 1.2, 46.52], [-11.86, 1.29, 46.52], [-9.94, 5.11, 45.62], [-0.6, 4.05, 45.62], [-2.94, 2.07, 45.18], [-11.63, 0.43, 45.17], [-11.63, 5.44, 45.1], [-10.98, 3.74, 45.09], [-0.6, 9.06, 44.65], [-1.9, 3.44, 44.65], [-11.58, 7.9, 43.75], [-0.67, 0.68, 43.75], [-11.03, 1.27, 43.74], [-9.27, 2.94, 43.75], [-1.94, 1.88, 43.75], [-10.7, 2.88, 43.75], [-11.86, 6.3, 43.75], [-1.9, 3.44, 42.85], [-0.6, 9.06, 42.84], [-10.98, 3.74, 42.4], [-11.63, 5.44, 42.39], [-11.63, 0.43, 42.32], [-2.94, 2.07, 42.31], [-0.6, 4.05, 41.87], [-9.94, 5.11, 41.87], [-11.58, 2.91, 40.95], [-0.66, 5.69, 40.96], [-11.01, 6.26, 40.97], [-1.2, 1.24, 40.97], [-9.97, 3.55, 40.96], [-2.64, 1.19, 40.97], [-11.84, 1.3, 40.96], [-9.96, 5.09, 40.07], [-0.61, 4.04, 40.06], [-2.95, 2.05, 39.64], [-11.61, 0.44, 39.6], [-11.64, 5.42, 39.53], [-11.02, 3.7, 39.45], [-0.6, 9.09, 39.13], [-1.89, 3.42, 39.11], [-11.68, 7.86, 38.3], [-0.64, 0.68, 38.14], [-11.01, 1.27, 38.14], [-9.29, 2.88, 37.9], [-1.92, 1.85, 38.15], [-10.67, 2.79, 38.21], [-12.05, 6.37, 38.36], [-1.92, 3.44, 37.31], [-0.58, 9.05, 37.36], [-11.57, 0.26, 36.71], [-2.98, 2.14, 36.81]], "largest_force_eV_per_A": 0.066}, "notes_on_the_results": {"warnings": ["Alone, the slab of B₄C carries a field, by which its bare levels were moved 0.12 eV.", "Alone, the slab of B₄C has states deep in its gap, as a face that isn't fully reconstructed does. Its bare levels, the dipole and the work may therefore be far from a real surface's, and so may the line-up where the crystals hardly bond.", "The joined cell has next to no gap in r²SCAN, so the offsets depend on how the states there are filled.", "The joined cell has rearranged, moving an atom of As in As₂Te₃ by 2.3 Å, and another search could end elsewhere.", "The crystals have begun to react or mix, and the values include that. These atoms have lost at least half of their shortest bonds to their own crystal, and are bonded to the other: 1 As of As₂Te₃ (from Te to B) and 1 Te of As₂Te₃ (from As to C).", "Alone, the slab of B₄C has rearranged, moving an atom of B by 2.1 Å. Its bare levels are that slab's, and the work is measured against it.", "The joined cell is the search's own, and wasn't started again from the lower bare film, so it may not be the lowest. A lower one would have a higher work, and could have another line-up and dipole.", "The comparison with measurements had each search's own bare slabs and joined cell, so it doesn't test a work that is found this way.", "The comparison with measurements had no search of the whole zone, and took every spin–orbit shift from r²SCAN, so it doesn't test how the edges of As₂Te₃ are found here."]}, "run_times": ["structure search with the learned potential PET-MAD and D3 (390 atoms): 1,474 s on 16 vCPUs (Intel Xeon).", "r²SCAN+rVV10 potentials and edges of a bulk crystal in our DFT code, 2 runs (10 to 15 atoms): 5 to 6 s each on 16 vCPUs (AMD EPYC).", "HSE06 band edges of a bulk crystal in our DFT code, 2 runs (10 to 15 atoms): 6 to 19 s each on 16 vCPUs (AMD EPYC).", "r²SCAN+rVV10 relaxation of a slab in our DFT code, 6 runs (120 to 390 atoms): 205 to 3,735 s each on 16 vCPUs (AMD EPYC).", "r²SCAN+rVV10 single point of a slab in our DFT code, 5 runs (120 to 390 atoms): 36 to 651 s each on 16 vCPUs (AMD EPYC).", "r²SCAN+rVV10 relaxation of the film that starts from the table's slab in our DFT code (270 atoms): 282 s on 16 vCPUs (Intel Xeon).", "r²SCAN+rVV10 single point of the film that starts from the table's slab in our DFT code (270 atoms): 231 s on 16 vCPUs (Intel Xeon).", "HSE06 band edges of As₂Te₃, at listed points and over the zone, in our DFT code (10 atoms): 22 s on 16 vCPUs (AMD EPYC).", "HSE06 band edges of As₂Te₃ over the zone, without and with spin–orbit coupling, each started from r²SCAN, in our DFT code (10 atoms): 510 s on 16 vCPUs (Intel Xeon).", "HSE06 band edges of B₄C, at listed points and over the zone, in our DFT code (15 atoms): 14 s on 16 vCPUs (AMD EPYC)."]}